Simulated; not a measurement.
{"material": "amorphous Al₅₉Si₄₁ oxide", "family": "silicate, aluminate and oxynitride glasses", "design": {"Al": 59, "Mg": 0, "Sr": 0, "La": 0, "Y": 0, "Sc": 0, "Ta": 0, "Ti": 0, "nitrogen": 0}, "nominal_atomic_percent": {"Al": 21.81, "Si": 15.16, "O": 63.03}, "method": "One small cell of this glass, which a learned potential quenched from the melt. r²SCAN in the DFT code relaxed the atoms without spin, in a cell whose volume the potential had set, and HSE06 was run on the result. A gap lies between a cell's highest filled and lowest empty levels at Γ, so tail and defect states count. The formation energy is from the elements' crystals and O₂ and N₂ molecules, with no correction. The quench is many orders of magnitude faster than any real melt's, and the glass has no hydrogen or pores, so a deposited film may be denser or lighter. This composition may crystallise or unmix when it is really melted.", "check_against_measurements": "None of these values has been checked against measurements.", "atoms_in_the_cell": {"Al": 18, "O": 51, "Si": 12}, "shows_crystalline_order": false, "formation_energy_ev_per_atom": -3.017, "r2scan_gap_ev": 3.747, "hse06_gap_ev": 4.829, "relaxation": {"converged": true, "steps": 5, "energy_change_ev": -0.113, "largest_force_left_ev_per_angstrom": 0.055}, "structure_from_the_learned_potential": {"cubic_cell_side_angstrom": 10.167, "positions_angstrom": {"Al": [[5.178, 4.314, 8.807], [1.885, 6.256, 6.129], [1.64, 5.693, 2.366], [4.651, 1.02, 0.43], [8.966, 8.092, 9.575], [8.704, 9.755, 2.319], [0.896, 4.248, 7.77], [7.505, 2.586, 9.887], [5.069, 1.668, 4.737], [9.926, 4.418, 4.486], [0.358, 0.968, 3.755], [6.66, 4.033, 3.868], [0.164, 2.184, 9.34], [4.462, 6.466, 3.771], [2.626, 4.112, 0.353], [1.919, 6.843, 9.406], [10.068, 7.723, 4.31], [3.184, 8.614, 2.571]], "O": [[7.001, 4.211, 9.196], [10.003, 3.848, 2.826], [3.898, 2.326, 3.64], [9.996, 2.434, 4.911], [9.121, 2.848, 0.527], [0.883, 0.651, 9.818], [8.149, 4.915, 4.798], [2.386, 4.035, 2.198], [7.138, 9.15, 2.159], [6.259, 1.592, 0.299], [4.861, 2.677, 8.361], [6.126, 6.708, 5.446], [9.909, 9.341, 3.572], [2.931, 6.783, 2.874], [4.344, 0.186, 8.813], [8.625, 7.453, 5.17], [0.623, 8.119, 9.373], [1.469, 3.466, 9.364], [8.377, 6.492, 9.703], [3.607, 6.49, 5.564], [9.431, 9.118, 0.856], [1.6, 1.497, 2.732], [3.422, 2.203, 0.932], [1.628, 5.795, 0.599], [6.498, 0.728, 7.451], [4.518, 9.875, 1.668], [1.098, 0.456, 5.485], [1.775, 5.915, 7.88], [8.155, 9.127, 8.496], [4.086, 4.808, 9.997], [6.262, 2.863, 5.034], [3.252, 7.95, 9.314], [4.241, 1.171, 6.228], [7.448, 3.426, 2.422], [9.437, 4.405, 8.35], [8.546, 1.622, 8.785], [2.82, 9.295, 4.175], [0.408, 6.168, 3.595], [0.882, 4.796, 5.883], [1.191, 7.861, 5.598], [0.604, 2.363, 7.466], [5.062, 5.403, 7.498], [5.458, 5.163, 3.432], [1.898, 8.952, 1.425], [9.086, 1.302, 2.63], [7.767, 5.994, 7.238], [4.934, 8.061, 3.181], [5.809, 0.267, 4.016], [2.702, 9.281, 7.046], [8.978, 0.542, 6.534], [4.958, 8.096, 7.331]], "Si": [[4.952, 6.655, 6.579], [8.922, 2.899, 2.153], [5.709, 9.445, 2.791], [2.846, 2.449, 2.482], [3.807, 8.883, 8.166], [0.852, 9.385, 0.323], [0.036, 1.526, 6.238], [8.008, 0.393, 7.832], [5.004, 1.294, 7.611], [2.095, 9.293, 5.572], [7.7, 6.273, 5.665], [8.172, 5.309, 8.648]]}}, "structure_relaxed_by_dft": {"cubic_cell_side_angstrom": 10.167, "positions_angstrom": {"Al": [[5.161, 4.315, 8.797], [1.893, 6.265, 6.126], [1.653, 5.704, 2.353], [4.653, 1.03, 0.438], [8.963, 8.077, 9.596], [8.678, 9.76, 2.318], [0.896, 4.245, 7.774], [7.486, 2.589, 9.892], [5.102, 1.686, 4.734], [9.899, 4.45, 4.475], [0.348, 0.98, 3.74], [6.612, 4.028, 3.869], [0.144, 2.189, 9.351], [4.474, 6.469, 3.751], [2.636, 4.089, 0.363], [1.941, 6.84, 9.405], [10.063, 7.72, 4.309], [3.208, 8.631, 2.574]], "O": [[6.988, 4.215, 9.191], [9.982, 3.832, 2.842], [3.943, 2.335, 3.616], [9.96, 2.402, 4.92], [9.099, 2.859, 0.538], [0.879, 0.658, 9.834], [8.132, 4.935, 4.775], [2.392, 4.041, 2.206], [7.134, 9.102, 2.139], [6.272, 1.571, 0.333], [4.882, 2.659, 8.37], [6.125, 6.701, 5.428], [9.9, 9.335, 3.562], [2.936, 6.802, 2.863], [4.366, 0.18, 8.79], [8.631, 7.458, 5.193], [0.629, 8.117, 9.384], [1.45, 3.469, 9.378], [8.391, 6.473, 9.716], [3.613, 6.487, 5.548], [9.431, 9.123, 0.86], [1.608, 1.507, 2.736], [3.417, 2.219, 0.928], [1.63, 5.796, 0.594], [6.528, 0.728, 7.431], [4.52, 9.884, 1.684], [1.111, 0.463, 5.472], [1.787, 5.906, 7.877], [8.151, 9.115, 8.521], [4.056, 4.816, 9.968], [6.246, 2.906, 5.091], [3.266, 7.963, 9.319], [4.273, 1.154, 6.216], [7.406, 3.386, 2.436], [9.431, 4.396, 8.341], [8.545, 1.62, 8.796], [2.823, 9.317, 4.173], [0.406, 6.159, 3.59], [0.866, 4.807, 5.877], [1.19, 7.862, 5.579], [0.613, 2.364, 7.464], [5.037, 5.398, 7.481], [5.406, 5.135, 3.389], [1.9, 8.959, 1.435], [9.078, 1.299, 2.615], [7.753, 5.996, 7.243], [4.938, 8.091, 3.225], [5.88, 0.325, 3.969], [2.681, 9.251, 7.058], [9.02, 0.499, 6.577], [4.955, 8.092, 7.316]], "Si": [[4.956, 6.651, 6.564], [8.886, 2.903, 2.16], [5.724, 9.455, 2.801], [2.867, 2.456, 2.489], [3.82, 8.884, 8.163], [0.849, 9.385, 0.332], [0.048, 1.512, 6.245], [8.023, 0.38, 7.853], [5.029, 1.292, 7.596], [2.099, 9.296, 5.565], [7.694, 6.273, 5.66], [8.162, 5.3, 8.645]]}}, "run_times": ["a learned potential's quench at 7 K/ps in LAMMPS, 4 melts to a run, 4 runs (403 atoms): 2,763 to 4,296 s each on 4 vCPUs (AMD EPYC, Intel Xeon).", "a learned potential's quench of 6 small cells in LAMMPS (81 atoms): 242 s on 4 vCPUs (AMD EPYC).", "r²SCAN relaxation, 6 runs (81 to 84 atoms): 15 to 86 s each on 16 vCPUs (AMD EPYC, Intel Xeon).", "r²SCAN single point, 6 runs (81 to 84 atoms): 5 to 9 s each on 16 vCPUs (AMD EPYC, Intel Xeon).", "HSE06 single point, 6 runs (81 to 84 atoms): 14 to 52 s each on 16 vCPUs (AMD EPYC, Intel Xeon)."]}